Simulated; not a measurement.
{"formula": "FrK2I3", "space_group": "P-3m1", "property": "Bader charges", "method": {"name": "r²SCAN+rVV10, with Bader's analysis of the density", "program": "our DFT code", "known_error": "In our tests on over 100 crystals, our DFT code's and VASP's mean charges of an element differed by 0.01 e in the median, and by about 0.3 e at most, in perchlorates, where our DFT code's match a calculation with all the electrons."}, "notes": ["A Bader charge is not an oxidation state: in a salt it's usually smaller, and in an alloy it also counts how the atoms share the space.", "Our own script averages the atoms' charges, and gives any maximum of the density on a bond between two like atoms of a non-metal or metalloid to those atoms.", "The values leave out spin–orbit coupling.", "The remaining notes are on the crystal's structure and ground state.", "Nearly all the compounds of Fr from which the hull is built are copies of like elements' compounds, so a missing competing phase is likelier than usual.", "The gap of a halide in r²SCAN+rVV10 is typically 25 to 35% too narrow, by our tests.", "With spin–orbit coupling a gap in r²SCAN+rVV10 is usually too narrow, so it needn't be nearer the real one than the gap without."], "structure": {"cell": {"a": 5.094, "c": 12.808}, "sites": [["Fr", "1a", 0, 0, 0], ["K", "2d", "1/3", "2/3", 0.3475], ["I", "1b", 0, 0, 0.5], ["I", "2d", "1/3", "2/3", 0.8042]], "relaxed_in": "r²SCAN+rVV10", "starting_structure": "a guess, made by putting other elements into another crystal's structure, with its cell estimated from like compounds, by learned potentials and a fit to DFT's volumes"}, "values": {"mean_charges_e": {"Fr": 0.81, "K": 0.83, "I": -0.82}, "mean_basin_volumes_Å3": {"Fr": 46.7, "K": 23.3, "I": 63.3}}, "ground_state": {"method": "r²SCAN+rVV10", "program": "our DFT code", "energy_above_hull_meV_per_atom": 27, "magnetic_order": "none"}, "run_times": {"this_property": ["Our DFT code, r²SCAN+rVV10 single point with Bader charges (6 atoms, 144 k-points): 47 s on 4 vCPUs (Intel Xeon)."]}}